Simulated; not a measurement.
{"formula": "BaZrSi2O7", "space_group": "P2_1/c", "property": "Bader charges", "method": {"name": "r²SCAN, with Bader's analysis of the density", "program": "our DFT code", "known_error": "In our tests on over 100 crystals, our DFT code's and VASP's mean charges of an element differed by 0.01 e in the median, and by about 0.3 e at most, in perchlorates, where our DFT code's match a calculation with all the electrons."}, "notes": ["Sites are numbered by element in the order of the structure's list, and are given only where an element's atoms differ by 0.05 e or more.", "A Bader charge is not an oxidation state: in a salt it's usually smaller, and in an alloy it also counts how the atoms share the space.", "Our own script averages the atoms' charges, and gives any maximum of the density on a bond between two like atoms of a non-metal or metalloid to those atoms.", "The remaining notes are on the crystal's structure and ground state.", "The gap in r²SCAN is typically 20 to 30% too narrow, by our tests."], "values": {"mean_charges_e": {"Ba": 1.66, "Zr": 2.78, "Si": 3.32, "O": -1.58}, "charges_of_unlike_sites_e": {"O1": -1.56, "O2": -1.59, "O3": -1.57, "O4": -1.57, "O5": -1.54, "O6": -1.69, "O7": -1.55}, "mean_basin_volumes_Å3": {"Ba": 24.5, "Zr": 10.1, "Si": 2.8, "O": 16.4}}, "structure": {"cell": {"a": 7.942, "b": 8.282, "c": 10.142, "beta": 111.84}, "sites": [["Ba", "4e", 0.2199, 0.0251, 0.1995], ["Zr", "4e", 0.2432, 0.0131, 0.7539], ["Si", "4e", 0.1752, 0.7114, 0.9589], ["Si", "4e", 0.4452, 0.2448, 0.5454], ["O", "4e", 0.0191, 0.6014, 0.8463], ["O", "4e", 0.1443, 0.5996, 0.4082], ["O", "4e", 0.1879, 0.6946, 0.1209], ["O", "4e", 0.3134, 0.2216, 0.8833], ["O", "4e", 0.3441, 0.1358, 0.6258], ["O", "4e", 0.3673, 0.6504, 0.9451], ["O", "4e", 0.4934, 0.5877, 0.3671]], "relaxed_in": "r²SCAN", "starting_structure": "a guess, made by putting other elements into another crystal's structure, and relaxing or resizing it with learned potentials"}, "ground_state": {"method": "r²SCAN", "program": "our DFT code", "energy_above_hull_meV_per_atom": 0, "magnetic_order": "none"}, "run_times": {"this_property": ["Our DFT code, r²SCAN single point with Bader charges (44 atoms, 72 k-points): 34 s on 16 vCPUs (AMD EPYC)."]}}